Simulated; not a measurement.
{"formula": "Sr3Pd2Zn3", "space_group": "Cmcm", "property": "Bader charges", "method": {"name": "r²SCAN, with Bader's analysis of the density", "program": "our DFT code", "known_error": "In our tests on over 100 crystals, our DFT code's and VASP's mean charges of an element differed by 0.01 e in the median, and by about 0.3 e at most, in perchlorates, where our DFT code's match a calculation with all the electrons."}, "notes": ["Sites are numbered by element in the order of the structure's list, and are given only where an element's atoms differ by 0.05 e or more.", "A Bader charge is not an oxidation state: in a salt it's usually smaller, and in an alloy it also counts how the atoms share the space.", "Our own script averages the atoms' charges, and gives any maximum of the density on a bond between two like atoms of a non-metal or metalloid to those atoms.", "Electrons between the atoms, as in an electride, count as an atom's unless the density has a maximum there."], "values": {"mean_charges_e": {"Sr": 1.3, "Pd": -1.25, "Zn": -0.46}, "charges_of_unlike_sites_e": {"Zn1": -0.84, "Zn2": -0.27}, "mean_basin_volumes_Å3": {"Sr": 21.4, "Pd": 28.8, "Zn": 25.8}}, "structure": {"cell": {"a": 4.411, "b": 11.338, "c": 15.93}, "sites": [["Sr", "4c", 0, 0.1383, 0.25], ["Sr", "8f", 0, 0.4292, 0.1041], ["Pd", "8f", 0, 0.2789, 0.6072], ["Zn", "4c", 0, 0.835, 0.25], ["Zn", "8f", 0, 0.1587, 0.0358]], "relaxed_in": "r²SCAN", "starting_structure": "a guess, made by putting other elements into a known structure and scaling its cell"}, "ground_state": {"method": "r²SCAN", "program": "our DFT code", "energy_above_hull_meV_per_atom": 3, "magnetic_order": "none"}, "run_times": {"this_property": ["Our DFT code, r²SCAN single point with Bader charges (16 atoms, 288 k-points): 19 s on 16 vCPUs (AMD EPYC)."]}}